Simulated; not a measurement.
{"series": "Au clusters on Ir(111)", "what_changes": "the number of atoms", "about": "These values are gathered from the members' own records, and the series may have further members that aren't given here. A pair of members is compared in the methods that have both. The methods disagree on it if two put it in opposite orders, each by more than any stated margin, and it's otherwise too close to tell if one is within that margin. Signs are counted likewise. A percentage is null where the mean size is within the margin. Agreement between methods doesn't show that they're right.", "quantities": [{"quantity": "heaped less flat, for the whole cluster (positive if flat is lower), in eV", "methods_and_checks": ["Slab DFT in our DFT code, on the lowest flat and heaped clusters that a search with learned potentials and DFT found. Each semilocal method relaxed those, and any hybrid's or VASP's values are single points. A positive binding is a gain. One that breaks or much stretches a bond of the slab counts as reacted, and is used only where no other was found, or where most clusters react. A cluster is heaped if an atom sits on top of others, or stands over 1.2 Å above one and clearly further from the slab, so an upright one counts. Any other is called flat, and can be tilted, puckered or even three-dimensional. Either may be a saddle. This method missed our own marks against measurements. In r²SCAN+rVV10, dimers' binding on metals had a median error of 47% (0.09 eV; always guessing the measured median gives 34%), too strong in 6 of 14, with the right sign in 10 of 11 changes over 0.1 eV. Lone atoms' binding, nearly all on metals, had a median error of 26% (0.53 eV; always guessing the measured median gives 15%), too strong in 21 of 26, with the right sign in 48 of 62 changes over 0.1 eV. Whether the flat cluster of six is the lower gave the observed wetting in 50 of 59 pairs, and wrongly said 'wets' in 9 and 'does not wet' in 0, while guessing that metals alone are wetted gets 50. No nitride, silica or passivated face was among these. The search can miss a form's lowest cluster, and the slab, its mesh or a sheet's cell can be too small. A search of twice the effort from another seed, on 25 random pairs whose surface mostly stays intact, ended over 0.1 eV lower for 8 of 129 structures and as much higher for 1 (by at most 1.2 eV, or 11% of that one's binding against free atoms). It found 6 forms that the first hadn't, and missed 3. With a denser mesh (and a metal one layer thicker) or a wider sheet, the binding per atom of 12 clusters of four against free atoms moved by at most 0.09 eV (2%). Heaped less flat moved by at most 0.11 eV (10% of its mean size), but for one case whose new search missed the lowest heap, by 2.0 eV."], "members": [{"member": "2 atoms", "r²SCAN+rVV10": 1.57, "RPBE": 0.9, "PBEsol": 1.48}, {"member": "3 atoms", "r²SCAN+rVV10": 0.72, "RPBE": 0.3, "PBEsol": 0.65}, {"member": "4 atoms", "note": "Its own record lists doubts.", "r²SCAN+rVV10": 0.35, "RPBE": 0.01, "PBEsol": 0.3}, {"member": "5 atoms", "note": "Its own record lists doubts.", "r²SCAN+rVV10": 0.33, "RPBE": 0.08, "PBEsol": 0.32}, {"member": "6 atoms", "note": "Its own record lists doubts.", "r²SCAN+rVV10": 0.31, "RPBE": 0.15, "PBEsol": 0.33}], "agreement": {"margin": 0.05, "all methods": {"on_each_member's_sign": {"agree": 4, "disagree": 0, "too_close_to_tell": 1}, "on_each_pair's_order": {"agree": 7, "disagree": 0, "too_close_to_tell": 3}}, "RPBE against r²SCAN+rVV10": {"on_each_member's_sign": {"agree": 4, "disagree": 0, "too_close_to_tell": 1}, "on_each_pair's_order": {"agree": 7, "disagree": 0, "too_close_to_tell": 3}, "mean_difference": -0.368, "mean_absolute_difference_as_percent_of_the_mean_size": 56.1, "mean_absolute_difference_in_changes_between_members_as_percent_of_their_mean_size": 40.9}, "PBEsol against r²SCAN+rVV10": {"on_each_member's_sign": {"agree": 5, "disagree": 0}, "on_each_pair's_order": {"agree": 7, "disagree": 0, "too_close_to_tell": 3}, "mean_difference": -0.04, "mean_absolute_difference_as_percent_of_the_mean_size": 7.3, "mean_absolute_difference_in_changes_between_members_as_percent_of_their_mean_size": 9.6}}}, {"quantity": "binding of the last atom, against a lone adatom, in eV", "methods_and_checks": ["Slab DFT in our DFT code, on the lowest flat and heaped clusters that a search with learned potentials and DFT found. Each semilocal method relaxed those, and any hybrid's or VASP's values are single points. A positive binding is a gain. One that breaks or much stretches a bond of the slab counts as reacted, and is used only where no other was found, or where most clusters react. A cluster is heaped if an atom sits on top of others, or stands over 1.2 Å above one and clearly further from the slab, so an upright one counts. Any other is called flat, and can be tilted, puckered or even three-dimensional. Either may be a saddle. This method missed our own marks against measurements. In r²SCAN+rVV10, dimers' binding on metals had a median error of 47% (0.09 eV; always guessing the measured median gives 34%), too strong in 6 of 14, with the right sign in 10 of 11 changes over 0.1 eV. Lone atoms' binding, nearly all on metals, had a median error of 26% (0.53 eV; always guessing the measured median gives 15%), too strong in 21 of 26, with the right sign in 48 of 62 changes over 0.1 eV. Whether the flat cluster of six is the lower gave the observed wetting in 50 of 59 pairs, and wrongly said 'wets' in 9 and 'does not wet' in 0, while guessing that metals alone are wetted gets 50. No nitride, silica or passivated face was among these. The search can miss a form's lowest cluster, and the slab, its mesh or a sheet's cell can be too small. A search of twice the effort from another seed, on 25 random pairs whose surface mostly stays intact, ended over 0.1 eV lower for 8 of 129 structures and as much higher for 1 (by at most 1.2 eV, or 11% of that one's binding against free atoms). It found 6 forms that the first hadn't, and missed 3. With a denser mesh (and a metal one layer thicker) or a wider sheet, the binding per atom of 12 clusters of four against free atoms moved by at most 0.09 eV (2%). Heaped less flat moved by at most 0.11 eV (10% of its mean size), but for one case whose new search missed the lowest heap, by 2.0 eV."], "members": [{"member": "2 atoms", "r²SCAN+rVV10": 0.16, "RPBE": 0.05, "PBEsol": 0.18}, {"member": "3 atoms", "r²SCAN+rVV10": 0.25, "RPBE": 0.12, "PBEsol": 0.26}, {"member": "4 atoms", "note": "Its own record lists doubts.", "r²SCAN+rVV10": 0.32, "RPBE": 0.04, "PBEsol": 0.36}, {"member": "5 atoms", "note": "Its own record lists doubts.", "r²SCAN+rVV10": 0.37, "RPBE": 0.13, "PBEsol": 0.39}, {"member": "6 atoms", "note": "Its own record lists doubts.", "r²SCAN+rVV10": 0.43, "RPBE": 0.17, "PBEsol": 0.44}], "agreement": {"margin": 0.05, "all methods": {"on_each_member's_sign": {"agree": 3, "disagree": 0, "too_close_to_tell": 2}, "on_each_pair's_order": {"agree": 4, "disagree": 1, "too_close_to_tell": 5}}, "RPBE against r²SCAN+rVV10": {"on_each_member's_sign": {"agree": 3, "disagree": 0, "too_close_to_tell": 2}, "on_each_pair's_order": {"agree": 4, "disagree": 1, "too_close_to_tell": 5}, "mean_difference": -0.204, "mean_absolute_difference_as_percent_of_the_mean_size": 66.7, "mean_absolute_difference_in_changes_between_members_as_percent_of_their_mean_size": 71.2}, "PBEsol against r²SCAN+rVV10": {"on_each_member's_sign": {"agree": 5, "disagree": 0}, "on_each_pair's_order": {"agree": 8, "disagree": 0, "too_close_to_tell": 2}, "mean_difference": 0.02, "mean_absolute_difference_as_percent_of_the_mean_size": 6.5, "mean_absolute_difference_in_changes_between_members_as_percent_of_their_mean_size": 10.6}}}, {"quantity": "energy per atom over the bulk metal, in eV", "methods_and_checks": ["Slab DFT in our DFT code, on the lowest flat and heaped clusters that a search with learned potentials and DFT found. Each semilocal method relaxed those, and any hybrid's or VASP's values are single points. A positive binding is a gain. One that breaks or much stretches a bond of the slab counts as reacted, and is used only where no other was found, or where most clusters react. A cluster is heaped if an atom sits on top of others, or stands over 1.2 Å above one and clearly further from the slab, so an upright one counts. Any other is called flat, and can be tilted, puckered or even three-dimensional. Either may be a saddle. This method missed our own marks against measurements. In r²SCAN+rVV10, dimers' binding on metals had a median error of 47% (0.09 eV; always guessing the measured median gives 34%), too strong in 6 of 14, with the right sign in 10 of 11 changes over 0.1 eV. Lone atoms' binding, nearly all on metals, had a median error of 26% (0.53 eV; always guessing the measured median gives 15%), too strong in 21 of 26, with the right sign in 48 of 62 changes over 0.1 eV. Whether the flat cluster of six is the lower gave the observed wetting in 50 of 59 pairs, and wrongly said 'wets' in 9 and 'does not wet' in 0, while guessing that metals alone are wetted gets 50. No nitride, silica or passivated face was among these. The search can miss a form's lowest cluster, and the slab, its mesh or a sheet's cell can be too small. A search of twice the effort from another seed, on 25 random pairs whose surface mostly stays intact, ended over 0.1 eV lower for 8 of 129 structures and as much higher for 1 (by at most 1.2 eV, or 11% of that one's binding against free atoms). It found 6 forms that the first hadn't, and missed 3. With a denser mesh (and a metal one layer thicker) or a wider sheet, the binding per atom of 12 clusters of four against free atoms moved by at most 0.09 eV (2%). Heaped less flat moved by at most 0.11 eV (10% of its mean size), but for one case whose new search missed the lowest heap, by 2.0 eV."], "members": [{"member": "2 atoms", "r²SCAN+rVV10": 0.29, "RPBE": 0.02, "PBEsol": 0.28}, {"member": "3 atoms", "r²SCAN+rVV10": 0.23, "RPBE": -0.01, "PBEsol": 0.22}, {"member": "4 atoms", "note": "Its own record lists doubts.", "r²SCAN+rVV10": 0.19, "RPBE": -0.01, "PBEsol": 0.17}, {"member": "5 atoms", "note": "Its own record lists doubts.", "r²SCAN+rVV10": 0.15, "RPBE": -0.03, "PBEsol": 0.13}, {"member": "6 atoms", "note": "Its own record lists doubts.", "r²SCAN+rVV10": 0.11, "RPBE": -0.04, "PBEsol": 0.1}], "agreement": {"margin": 0.04, "all methods": {"on_each_member's_sign": {"agree": 0, "disagree": 0, "too_close_to_tell": 5}, "on_each_pair's_order": {"agree": 2, "disagree": 0, "too_close_to_tell": 8}}, "RPBE against r²SCAN+rVV10": {"on_each_member's_sign": {"agree": 0, "disagree": 0, "too_close_to_tell": 5}, "on_each_pair's_order": {"agree": 2, "disagree": 0, "too_close_to_tell": 8}, "mean_difference": -0.208, "mean_absolute_difference_as_percent_of_the_mean_size": 107.2, "mean_absolute_difference_in_changes_between_members_as_percent_of_their_mean_size": 68.2}, "PBEsol against r²SCAN+rVV10": {"on_each_member's_sign": {"agree": 5, "disagree": 0}, "on_each_pair's_order": {"agree": 7, "disagree": 0, "too_close_to_tell": 3}, "mean_difference": -0.014, "mean_absolute_difference_as_percent_of_the_mean_size": 7.2, "mean_absolute_difference_in_changes_between_members_as_percent_of_their_mean_size": 6.8}}}]}